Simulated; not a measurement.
{"material": "amorphous As₃₉Si₈Ge₆Se₄₇", "family": "chalcogenide glasses", "design": {"Ge": 6, "As": 39, "Sb": 0, "Si": 8, "Ga": 0, "chalcogens": {"Se": 100}}, "nominal_atomic_percent": {"As": 39, "Si": 8, "Ge": 6, "Se": 47.0}, "method": "One small cell of this glass, which a learned potential quenched from the melt. r²SCAN-D3 in the DFT code relaxed the atoms without spin, in a cell whose volume the potential had set, and HSE06 was run on the result. A gap lies between a cell's highest filled and lowest empty levels at Γ. The gap without tail states leaves about four orbitals per hundred atoms out of each band. The formation energy is from the elements' crystals, with no correction. The quench is many orders of magnitude faster than any real melt's, and the glass has no hydrogen or pores, so a deposited film may be denser or lighter. This composition may crystallise or unmix when it is really melted. In tests r²SCAN-D3 lowered the potential's resting cells by 20 to 75 meV/atom, so the potential's structures are approximate.", "check_against_measurements": "None of these values has been checked against measurements.", "atoms_in_the_cell": {"As": 32, "Ge": 5, "Se": 38, "Si": 6}, "shows_crystalline_order": false, "formation_energy_ev_per_atom": -0.096, "r2scan_gap_ev": 0.674, "r2scan_gap_without_tail_states_ev": 1.583, "hse06_gap_ev": 1.02, "hse06_gap_without_tail_states_ev": 2.033, "relaxation": {"converged": true, "steps": 26, "energy_change_ev": -2.554, "largest_force_left_ev_per_angstrom": 0.045}, "structure_from_the_learned_potential": {"cubic_cell_side_angstrom": 13.457, "positions_angstrom": {"As": [[2.811, 10.757, 3.064], [4.912, 1.317, 6.89], [7.003, 5.6, 11.173], [3.613, 11.823, 6.513], [7.553, 4.117, 3.653], [2.654, 2.981, 13.175], [3.733, 12.387, 13.415], [6.564, 8.097, 2.144], [6.558, 10.147, 7.722], [9.252, 4.016, 10.565], [8.63, 6.256, 12.963], [1.449, 11.846, 1.347], [4.908, 11.348, 1.891], [4.873, 5.603, 0.8], [11.833, 11.634, 5.997], [3.904, 6.219, 8.81], [1.572, 7.226, 8.97], [5.179, 7.113, 12.284], [4.779, 12.842, 9.899], [7.219, 5.773, 1.574], [12.69, 5.684, 3.61], [1.738, 10.143, 6.715], [12.967, 3.931, 1.813], [8.504, 7.533, 5.94], [12.56, 2.575, 11.842], [2.815, 12.841, 4.389], [5.137, 1.753, 9.314], [13.195, 3.267, 9.471], [5.439, 10.486, 5.514], [7.201, 0.491, 6.734], [1.441, 9.768, 0.02], [6.995, 12.399, 8.68]], "Ge": [[6.662, 12.495, 4.83], [2.975, 2.811, 9.373], [11.426, 10.832, 9.74], [5.298, 3.669, 6.458], [12.036, 7.869, 7.056]], "Se": [[10.306, 6.206, 6.8], [2.706, 4.35, 11.153], [0.952, 1.343, 12.767], [12.964, 12.366, 3.976], [4.239, 7.458, 2.22], [1.56, 4.796, 0.905], [3.421, 10.302, 12.266], [8.341, 1.803, 10.42], [12.051, 7.414, 12.745], [9.921, 12.585, 8.365], [7.28, 4.376, 7.577], [0.716, 6.779, 6.758], [0.414, 2.366, 3.417], [2.45, 9.472, 8.905], [3.065, 4.357, 7.407], [0.489, 7.513, 2.605], [11.219, 10.017, 1.533], [11.282, 2.533, 8.151], [4.919, 7.284, 6.891], [5.213, 4.221, 4.166], [0.221, 11.843, 7.546], [10.392, 1.618, 4.896], [9.674, 4.078, 12.927], [7.603, 7.437, 9.716], [11.872, 8.398, 9.318], [10.903, 0.804, 1.528], [4.963, 0.006, 3.268], [5.83, 13.021, 12.036], [13.329, 10.861, 11.922], [7.503, 2.139, 2.28], [8.798, 9.743, 6.92], [10.569, 6.482, 2.702], [1.16, 1.406, 8.926], [11.909, 9.366, 5.206], [11.635, 0.417, 11.314], [8.522, 12.126, 3.409], [9.774, 10.241, 11.512], [6.715, 8.706, 13.233]], "Si": [[11.56, 9.662, 12.758], [10.32, 1.014, 9.564], [12.083, 0.952, 3.477], [11.962, 7.86, 1.53], [7.01, 6.655, 7.623], [9.213, 0.857, 3.078]]}}, "structure_relaxed_by_dft": {"cubic_cell_side_angstrom": 13.457, "positions_angstrom": {"As": [[2.828, 11.155, 2.708], [4.884, 1.362, 7.098], [7.0, 5.79, 11.385], [3.363, 12.017, 6.306], [7.553, 4.313, 3.647], [3.073, 3.1, 0.001], [2.619, 12.778, 12.824], [7.184, 8.322, 2.345], [6.3, 10.218, 7.532], [10.144, 3.667, 10.913], [8.807, 6.077, 13.106], [1.086, 11.729, 1.087], [4.452, 11.934, 0.804], [4.852, 6.207, 0.995], [11.53, 11.643, 5.805], [3.71, 6.427, 8.93], [1.399, 7.521, 8.908], [5.537, 7.527, 12.462], [4.731, 12.709, 9.849], [7.236, 5.922, 1.661], [12.571, 5.302, 3.603], [1.625, 10.253, 6.398], [13.077, 3.751, 1.678], [8.279, 7.405, 5.917], [12.445, 2.717, 11.449], [2.591, 13.072, 4.2], [5.327, 1.684, 9.528], [13.246, 3.186, 9.123], [5.203, 10.666, 5.36], [7.161, 0.533, 6.727], [1.573, 9.468, 0.313], [6.907, 12.365, 8.606]], "Ge": [[6.306, 12.772, 4.743], [3.133, 2.733, 9.628], [11.829, 10.852, 9.78], [5.376, 3.709, 6.661], [11.87, 7.918, 6.917]], "Se": [[10.281, 6.155, 6.566], [2.449, 4.246, 11.325], [1.586, 1.319, 0.346], [12.672, 12.268, 3.767], [4.827, 7.944, 2.667], [1.843, 4.665, 1.371], [3.767, 10.067, 12.864], [8.875, 1.696, 10.413], [12.195, 6.946, 12.844], [10.061, 12.191, 8.56], [7.249, 4.409, 7.939], [0.635, 6.936, 6.715], [0.158, 2.169, 3.436], [2.413, 9.717, 8.603], [3.156, 4.39, 7.716], [0.413, 7.241, 2.931], [11.542, 9.742, 1.402], [11.526, 2.119, 7.883], [4.871, 7.291, 7.032], [5.309, 4.646, 4.428], [13.408, 11.755, 7.298], [10.086, 1.564, 4.739], [9.454, 3.768, 13.212], [7.691, 7.522, 9.806], [11.294, 8.54, 9.059], [10.618, 0.767, 1.363], [4.659, 0.766, 3.745], [6.005, 12.303, 11.771], [0.378, 10.021, 11.713], [7.216, 2.335, 2.305], [8.463, 9.759, 6.493], [10.534, 6.36, 2.781], [1.363, 1.37, 8.926], [11.563, 9.336, 5.029], [12.16, 0.379, 11.224], [7.994, 12.291, 3.082], [10.137, 10.165, 11.577], [7.186, 8.996, 0.04]], "Si": [[11.859, 9.255, 12.625], [10.687, 0.67, 9.494], [11.779, 0.852, 3.342], [12.054, 7.564, 1.578], [6.968, 6.673, 7.797], [8.92, 0.909, 2.892]]}}, "run_times": ["a learned potential's quench at 0.5 K/ps in LAMMPS, 4 melts to a run, 4 runs (400 atoms): 4,734 to 7,288 s each on 4 vCPUs (AMD EPYC, Intel Xeon).", "a learned potential's quench of 6 small cells in LAMMPS (81 atoms): 281 s on 4 vCPUs (AMD EPYC).", "r²SCAN-D3 relaxation, 6 runs (81 to 83 atoms): 170 to 604 s each on 16 vCPUs (Intel Xeon).", "r²SCAN-D3 single point, 6 runs (81 to 83 atoms): 12 to 22 s each on 16 vCPUs (Intel Xeon).", "HSE06 single point, 6 runs (81 to 83 atoms): 29 to 70 s each on 16 vCPUs (AMD EPYC, Intel Xeon)."]}